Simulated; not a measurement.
{"series": "added HCl, on hydroxylated MgO(111), with 13.1 bridging OH per nm²", "what_changes": "the coverage", "about": "These values are gathered from the members' own records, and the series may have further members that aren't given here. A pair of members is compared in the methods that have both. The methods disagree on it if two put it in opposite orders, each by more than any stated margin, and it's otherwise too close to tell if one is within that margin. Signs are counted likewise. A percentage is null where the mean size is within the margin. Agreement between methods doesn't show that they're right.", "quantities": [{"quantity": "the mean energy of HCl(g) → HCl(surface, split or whole), in eV", "methods_and_checks": ["r²SCAN+rVV10, on the lowest structures that a search on learned potentials and DFT's relaxations found. A mean or a change counts from the starting surface. RPBE, rev-vdW-DF2 and HSE06 are single points on the r²SCAN+rVV10 structures and lattice, and of those only rev-vdW-DF2 has dispersion. The cell keeps the untreated lattice, so a modified layer can be strained. Energies have no zero-point, thermal or spin–orbit terms, and none is a barrier. These values haven't been checked against measurements."], "members": [{"member": "1.1 per nm², or 1/12 for each (1×1) cell of the unreconstructed face", "note": "The added atoms lie on the surface, and break none of its back bonds. Still whole: 0 of the 1 HCl. Formed, and still on the surface: 1 H₂O (1 bonded to an atom of the surface).", "r²SCAN+rVV10": -1.1, "RPBE": -0.67, "rev-vdW-DF2": -1.03, "HSE06": -0.92}, {"member": "2.2 per nm², or 1/6 for each (1×1) cell of the unreconstructed face", "note": "The added atoms lie on the surface, and break none of its back bonds. Still whole: 1 of the 2 HCl. Formed, and still on the surface: 1 H₂O (1 bonded to an atom of the surface).", "r²SCAN+rVV10": -0.91, "RPBE": -0.53, "rev-vdW-DF2": -0.86, "HSE06": -0.73}, {"member": "4.4 per nm², or 1/3 for each (1×1) cell of the unreconstructed face", "note": "Back bonds broken in the cell: 6 (6 of them to the starting surface's bridging OH, NHₓ or F). Added atoms that lie beneath a neighbour, other than H on N, O or a halogen: 0. Still whole: 0 of the 4 HCl. Formed, and still on the surface: 2 H₂O (1 bonded to an atom of the surface) and 1 H₃O⁺.", "r²SCAN+rVV10": -0.86, "RPBE": -0.37, "rev-vdW-DF2": -0.78, "HSE06": -0.66}, {"member": "6.6 per nm², or 1/2 for each (1×1) cell of the unreconstructed face", "note": "Back bonds broken in the cell: 12 (6 of them to the starting surface's bridging OH, NHₓ or F). Added atoms that lie beneath a neighbour, other than H on N, O or a halogen: 1. Atoms other than H, N, O, S and halogens that lie over 1.2 Å from the starting places that they best match: 2 Mg (up to 4.0 Å; 2 lifted by over 1.5 Å, and at most 3.3). Still whole: 0 of the 6 HCl. New bonds to the starting surface's terminal groups aren't counted, though those can take part. Formed, and still on the surface: 4 H₂O (4 bonded to an atom of the surface).", "r²SCAN+rVV10": -0.86, "RPBE": -0.47, "rev-vdW-DF2": -0.8, "HSE06": -0.67}, {"member": "8.7 per nm², or 2/3 for each (1×1) cell of the unreconstructed face", "note": "Back bonds broken in the cell: 15 (9 of them to the starting surface's bridging OH, NHₓ or F). Added atoms that lie beneath a neighbour, other than H on N, O or a halogen: 1. Atoms other than H, N, O, S and halogens that lie over 1.2 Å from the starting places that they best match: 2 Mg (up to 5.1 Å; 2 lifted by over 1.5 Å, and at most 4.1). Still whole: 0 of the 8 HCl. New bonds among the surface's own atoms: 1 Mg–O. New bonds to the starting surface's terminal groups aren't counted, though those can take part. Formed, and still on the surface: 4 H₂O (4 bonded to an atom of the surface) and 1 H₃O⁺.", "r²SCAN+rVV10": -0.82, "RPBE": -0.38, "rev-vdW-DF2": -0.75, "HSE06": -0.6}], "agreement": {"margin": 0.03, "all methods": {"on_each_member's_sign": {"agree": 5, "disagree": 0}, "on_each_pair's_order": {"agree": 8, "disagree": 0, "too_close_to_tell": 2}}, "RPBE against r²SCAN+rVV10": {"on_each_member's_sign": {"agree": 5, "disagree": 0}, "on_each_pair's_order": {"agree": 8, "disagree": 0, "too_close_to_tell": 2}, "mean_difference": 0.426, "mean_absolute_difference_as_percent_of_the_mean_size": 46.8, "mean_absolute_difference_in_changes_between_members_as_percent_of_their_mean_size": 44.3}, "rev-vdW-DF2 against r²SCAN+rVV10": {"on_each_member's_sign": {"agree": 5, "disagree": 0}, "on_each_pair's_order": {"agree": 8, "disagree": 0, "too_close_to_tell": 2}, "mean_difference": 0.066, "mean_absolute_difference_as_percent_of_the_mean_size": 7.3, "mean_absolute_difference_in_changes_between_members_as_percent_of_their_mean_size": 11.5}, "HSE06 against r²SCAN+rVV10": {"on_each_member's_sign": {"agree": 5, "disagree": 0}, "on_each_pair's_order": {"agree": 9, "disagree": 0, "too_close_to_tell": 1}, "mean_difference": 0.194, "mean_absolute_difference_as_percent_of_the_mean_size": 21.3, "mean_absolute_difference_in_changes_between_members_as_percent_of_their_mean_size": 16.4}}}, {"quantity": "the rise of the vacuum level over the slab's inside, in eV", "methods_and_checks": [{"for": ["1.1 per nm², or 1/12 for each (1×1) cell of the unreconstructed face", "2.2 per nm², or 1/6 for each (1×1) cell of the unreconstructed face"], "about": "r²SCAN+rVV10, on the lowest structures that a search on learned potentials and DFT's relaxations found. A mean or a change counts from the starting surface. RPBE, rev-vdW-DF2 and HSE06 are single points on the r²SCAN+rVV10 structures and lattice, and of those only rev-vdW-DF2 has dispersion. The cell keeps the untreated lattice, so a modified layer can be strained. Energies have no zero-point, thermal or spin–orbit terms, and none is a barrier. These values haven't been checked against measurements."}, {"for": ["4.4 per nm², or 1/3 for each (1×1) cell of the unreconstructed face", "6.6 per nm², or 1/2 for each (1×1) cell of the unreconstructed face", "8.7 per nm², or 2/3 for each (1×1) cell of the unreconstructed face"], "about": "r²SCAN+rVV10, on the lowest structures that a search on learned potentials and DFT's relaxations found. A mean or a change counts from the starting surface. RPBE, rev-vdW-DF2 and HSE06 are single points on the r²SCAN+rVV10 structures and lattice, and of those only rev-vdW-DF2 has dispersion. The cell keeps the untreated lattice, so a modified layer can be strained. Energies have no zero-point, thermal or spin–orbit terms, and none is a barrier. These values haven't been checked against measurements. A rebuilt layer's shift of levels depends on the structure that its search ended in, which all the methods share. In 76 such layers a second search moved it by a mean 22% (0.24 eV) in r²SCAN+rVV10, and by up to 2 eV, with a change of sign. It moved 78 plain overlayers' shifts by a mean 4%, and seven of those by 0.05 to 0.5 eV."}], "members": [{"member": "1.1 per nm², or 1/12 for each (1×1) cell of the unreconstructed face", "r²SCAN+rVV10": 2.35, "RPBE": 2.3, "rev-vdW-DF2": 2.27, "HSE06": 2.41}, {"member": "2.2 per nm², or 1/6 for each (1×1) cell of the unreconstructed face", "r²SCAN+rVV10": 2.63, "RPBE": 2.58, "rev-vdW-DF2": 2.54, "HSE06": 2.69}, {"member": "4.4 per nm², or 1/3 for each (1×1) cell of the unreconstructed face", "r²SCAN+rVV10": 3.41, "RPBE": 3.31, "rev-vdW-DF2": 3.28, "HSE06": 3.49}, {"member": "6.6 per nm², or 1/2 for each (1×1) cell of the unreconstructed face", "r²SCAN+rVV10": 3.92, "RPBE": 3.8, "rev-vdW-DF2": 3.77, "HSE06": 4.02}, {"member": "8.7 per nm², or 2/3 for each (1×1) cell of the unreconstructed face", "r²SCAN+rVV10": 4.11, "RPBE": 3.99, "rev-vdW-DF2": 3.95, "HSE06": 4.22}], "agreement": {"margin": 0.03, "all methods": {"on_each_member's_sign": {"agree": 5, "disagree": 0}, "on_each_pair's_order": {"agree": 10, "disagree": 0}}, "RPBE against r²SCAN+rVV10": {"on_each_member's_sign": {"agree": 5, "disagree": 0}, "on_each_pair's_order": {"agree": 10, "disagree": 0}, "mean_difference": -0.088, "mean_absolute_difference_as_percent_of_the_mean_size": 2.7, "mean_absolute_difference_in_changes_between_members_as_percent_of_their_mean_size": 4.4}, "rev-vdW-DF2 against r²SCAN+rVV10": {"on_each_member's_sign": {"agree": 5, "disagree": 0}, "on_each_pair's_order": {"agree": 10, "disagree": 0}, "mean_difference": -0.122, "mean_absolute_difference_as_percent_of_the_mean_size": 3.7, "mean_absolute_difference_in_changes_between_members_as_percent_of_their_mean_size": 4.6}, "HSE06 against r²SCAN+rVV10": {"on_each_member's_sign": {"agree": 5, "disagree": 0}, "on_each_pair's_order": {"agree": 10, "disagree": 0}, "mean_difference": 0.082, "mean_absolute_difference_as_percent_of_the_mean_size": 2.5, "mean_absolute_difference_in_changes_between_members_as_percent_of_their_mean_size": 2.9}}}, {"quantity": "the energy to take off H₂O(g), in eV", "methods_and_checks": ["r²SCAN+rVV10. Each value is one local removal from the lowest structure that a search found, with ligands from within 5 Å. What stays behind was only relaxed, so a value is an upper bound, and can jump by several eV between members with the atom that was within reach and how well its hole heals. All the methods share those structures, so their agreement doesn't make such a jump a trend in etching. None has been checked against a measurement. RPBE, rev-vdW-DF2 and HSE06 are single points on the r²SCAN+rVV10 structures and lattice, and of those only rev-vdW-DF2 has dispersion. The cell keeps the untreated lattice, so a modified layer can be strained. Energies have no zero-point, thermal or spin–orbit terms, and none is a barrier."], "members": [{"member": "1.1 per nm², or 1/12 for each (1×1) cell of the unreconstructed face", "note": "Bonds cut: 3 Mg–O. It had 2 of its 2 ligands already.", "r²SCAN+rVV10": 0.7, "RPBE": 0.38, "rev-vdW-DF2": 0.68, "HSE06": 0.51}, {"member": "2.2 per nm², or 1/6 for each (1×1) cell of the unreconstructed face", "note": "Bonds cut: 3 Mg–O. It had 2 of its 2 ligands already.", "r²SCAN+rVV10": 0.92, "RPBE": 0.56, "rev-vdW-DF2": 0.87, "HSE06": 0.71}, {"member": "4.4 per nm², or 1/3 for each (1×1) cell of the unreconstructed face", "note": "Bonds cut: none. It had 2 of its 2 ligands already.", "r²SCAN+rVV10": 0.92, "RPBE": 0.47, "rev-vdW-DF2": 0.83, "HSE06": 0.71}, {"member": "6.6 per nm², or 1/2 for each (1×1) cell of the unreconstructed face", "note": "Bonds cut: 1 Mg–O. It had 2 of its 2 ligands already.", "r²SCAN+rVV10": 1.48, "RPBE": 1.1, "rev-vdW-DF2": 1.36, "HSE06": 1.3}, {"member": "8.7 per nm², or 2/3 for each (1×1) cell of the unreconstructed face", "note": "Bonds cut: 1 Mg–O. It had 2 of its 2 ligands already.", "r²SCAN+rVV10": 1.1, "RPBE": 0.48, "rev-vdW-DF2": 0.97, "HSE06": 0.82}], "agreement": {"margin": 0.03, "all methods": {"on_each_member's_sign": {"agree": 5, "disagree": 0}, "on_each_pair's_order": {"agree": 7, "disagree": 1, "too_close_to_tell": 2}}, "RPBE against r²SCAN+rVV10": {"on_each_member's_sign": {"agree": 5, "disagree": 0}, "on_each_pair's_order": {"agree": 7, "disagree": 1, "too_close_to_tell": 2}, "mean_difference": -0.426, "mean_absolute_difference_as_percent_of_the_mean_size": 41.6, "mean_absolute_difference_in_changes_between_members_as_percent_of_their_mean_size": 39.7}, "rev-vdW-DF2 against r²SCAN+rVV10": {"on_each_member's_sign": {"agree": 5, "disagree": 0}, "on_each_pair's_order": {"agree": 9, "disagree": 0, "too_close_to_tell": 1}, "mean_difference": -0.082, "mean_absolute_difference_as_percent_of_the_mean_size": 8.0, "mean_absolute_difference_in_changes_between_members_as_percent_of_their_mean_size": 16.7}, "HSE06 against r²SCAN+rVV10": {"on_each_member's_sign": {"agree": 5, "disagree": 0}, "on_each_pair's_order": {"agree": 9, "disagree": 0, "too_close_to_tell": 1}, "mean_difference": -0.214, "mean_absolute_difference_as_percent_of_the_mean_size": 20.9, "mean_absolute_difference_in_changes_between_members_as_percent_of_their_mean_size": 12.6}}}, {"quantity": "the energy to take off MgCl₂(g), in eV", "methods_and_checks": ["r²SCAN+rVV10. Each value is one local removal from the lowest structure that a search found, with ligands from within 5 Å. What stays behind was only relaxed, so a value is an upper bound, and can jump by several eV between members with the atom that was within reach and how well its hole heals. All the methods share those structures, so their agreement doesn't make such a jump a trend in etching. None has been checked against a measurement. RPBE, rev-vdW-DF2 and HSE06 are single points on the r²SCAN+rVV10 structures and lattice, and of those only rev-vdW-DF2 has dispersion. The cell keeps the untreated lattice, so a modified layer can be strained. Energies have no zero-point, thermal or spin–orbit terms, and none is a barrier."], "members": [{"member": "2.2 per nm², or 1/6 for each (1×1) cell of the unreconstructed face", "note": "Bonds cut: 6 Mg–O and 1 Cl–H. It had none of its 2 ligands, and took 2 from other atoms.", "r²SCAN+rVV10": 5.04, "RPBE": 3.56, "rev-vdW-DF2": 4.57, "HSE06": 4.44}, {"member": "4.4 per nm², or 1/3 for each (1×1) cell of the unreconstructed face", "note": "Bonds cut: 5 Mg–O and 2 Mg–Cl. It had 1 of its 2 ligands, and took 1 from other atoms.", "r²SCAN+rVV10": 4.12, "RPBE": 1.89, "rev-vdW-DF2": 3.55, "HSE06": 3.19}, {"member": "6.6 per nm², or 1/2 for each (1×1) cell of the unreconstructed face", "note": "Bonds cut: 2 Mg–O and 2 Mg–Cl. It had 2 of its 2 ligands already.", "r²SCAN+rVV10": 3.07, "RPBE": 1.71, "rev-vdW-DF2": 2.74, "HSE06": 2.38}, {"member": "8.7 per nm², or 2/3 for each (1×1) cell of the unreconstructed face", "note": "Bonds cut: 1 Mg–Cl and 1 Mg–O. It had 2 of its 2 ligands already.", "r²SCAN+rVV10": 2.71, "RPBE": 1.2, "rev-vdW-DF2": 2.43, "HSE06": 1.93}], "agreement": {"margin": 0.03, "all methods": {"on_each_member's_sign": {"agree": 4, "disagree": 0}, "on_each_pair's_order": {"agree": 6, "disagree": 0}}, "RPBE against r²SCAN+rVV10": {"on_each_member's_sign": {"agree": 4, "disagree": 0}, "on_each_pair's_order": {"agree": 6, "disagree": 0}, "mean_difference": -1.65, "mean_absolute_difference_as_percent_of_the_mean_size": 44.0, "mean_absolute_difference_in_changes_between_members_as_percent_of_their_mean_size": 32.8}, "rev-vdW-DF2 against r²SCAN+rVV10": {"on_each_member's_sign": {"agree": 4, "disagree": 0}, "on_each_pair's_order": {"agree": 6, "disagree": 0}, "mean_difference": -0.412, "mean_absolute_difference_as_percent_of_the_mean_size": 11.0, "mean_absolute_difference_in_changes_between_members_as_percent_of_their_mean_size": 12.6}, "HSE06 against r²SCAN+rVV10": {"on_each_member's_sign": {"agree": 4, "disagree": 0}, "on_each_pair's_order": {"agree": 6, "disagree": 0}, "mean_difference": -0.75, "mean_absolute_difference_as_percent_of_the_mean_size": 20.1, "mean_absolute_difference_in_changes_between_members_as_percent_of_their_mean_size": 13.4}}}]}